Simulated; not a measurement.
{"series": "Single impacts of Ar at 25 eV on bare faces of the class: oxide, along the normal, aimed at a point 0.1 Å from the highest atom", "what_changes": "the material or face, and with it the cell", "about": "These values are gathered from the members' own records, and the series may have further members that aren't given here. A pair of members is compared in the methods that have both. The methods disagree on it if two put it in opposite orders, each by more than any stated margin, and it's otherwise too close to tell if one is within that margin. Signs are counted likewise. A percentage is null where the mean size is within the margin. Agreement between methods doesn't show that they're right.", "quantities": [{"quantity": "the share of its energy that the projectile takes away, in %", "methods_and_checks": ["Each value is from one trajectory of a neutral atom into a slab at rest, by Born–Oppenheimer dynamics in VASP in the functional that is named. It hasn't been checked against measurements. The periodic cells are small, which can change what leaves and the damage. Such cells were tested against much larger ones with Ar, on a learned potential. Where either cell lost an atom off its top, both lost as many in about 70%. The counts of broken bonds differed by 28% of their mean. Bonds are judged by distance."], "members": [{"member": "bare MgO(100)", "note": "In r²SCAN: The Ar is reflected, and keeps 3.58 eV (14.3% of its energy). Nothing else leaves within 218 fs. No bond is left broken or new. Its own record lists a doubt.", "r²SCAN": 14.3}, {"member": "bare amorphous Al₂O₃", "note": "In r²SCAN: The Ar is reflected, and keeps 0.64 eV (2.6% of its energy). Nothing else leaves within 372 fs. Once relaxed, atoms of the slab that have moved by over 1 Å: 1 Al and 3 O (the deepest began 2.6 Å beneath the host's top), of which 2 took a like atom's place. The furthest move is 2.60 Å. Bonds between its remaining atoms that are broken: 4 Al–O. New ones: 9 Al–O (1.77 to 2.20 Å). Its own record lists a doubt.", "r²SCAN": 2.6}, {"member": "bare amorphous InGaZnO₄", "note": "In r²SCAN: The Ar hasn't left by the end, when it's 1.4 Å above the host's top, with 0.1 eV of kinetic energy. Once relaxed it lies 0.7 Å above the host's top, 2.97 Å from the nearest In. Nothing leaves within 701 fs. Once relaxed, atoms of the slab that have moved by over 1 Å: 1 Ga and 4 O (the deepest began 4.2 Å beneath the host's top), of which 1 took a like atom's place. The furthest move is 3.04 Å. Bonds between its remaining atoms that are broken: 1 In–O and 1 Ga–O. New ones: 2 Ga–O, 1 Zn–O and 1 In–O (1.95 to 2.25 Å). Its own record lists a doubt."}, {"member": "bare monoclinic HfO₂(-111)", "note": "In r²SCAN: The Ar is reflected, and keeps 0.46 eV (1.9% of its energy). Nothing else leaves within 311 fs. Once relaxed, atoms of the slab that have moved by over 1 Å: 3 O (the deepest began 4.6 Å beneath the host's top), of which 1 took a like atom's place. The furthest move is 2.36 Å. Bonds between its remaining atoms that are broken: 2 Hf–O. New ones: 4 Hf–O (2.15 to 2.34 Å).", "r²SCAN": 1.9}]}, {"quantity": "the projectile's greatest depth beneath the host's highest atom, in Å", "methods_and_checks": ["Each value is from one trajectory of a neutral atom into a slab at rest, by Born–Oppenheimer dynamics in VASP in the functional that is named. It hasn't been checked against measurements."], "members": [{"member": "bare MgO(100)", "note": "Its own record lists a doubt.", "r²SCAN": -0.67}, {"member": "bare amorphous Al₂O₃", "note": "Its own record lists a doubt.", "r²SCAN": 0.07}, {"member": "bare amorphous InGaZnO₄", "note": "Its own record lists a doubt.", "r²SCAN": -0.05}, {"member": "bare monoclinic HfO₂(-111)", "r²SCAN": -0.59}]}, {"quantity": "the greatest kinetic energy of any of the slab's atoms, in eV", "methods_and_checks": ["Each value is from one trajectory of a neutral atom into a slab at rest, by Born–Oppenheimer dynamics in VASP in the functional that is named. It hasn't been checked against measurements."], "members": [{"member": "bare MgO(100)", "note": "Its own record lists a doubt.", "r²SCAN": 9.2}, {"member": "bare amorphous Al₂O₃", "note": "Its own record lists a doubt.", "r²SCAN": 13.08}, {"member": "bare amorphous InGaZnO₄", "note": "Its own record lists a doubt.", "r²SCAN": 14.88}, {"member": "bare monoclinic HfO₂(-111)", "r²SCAN": 7.93}]}, {"quantity": "the potential energy at the step with the greatest force on the projectile, in eV", "methods_and_checks": ["Single points in VASP on structures from one r²SCAN trajectory for each member, counted from the slab at rest and the projectile far away. All the methods share those structures, and what an impact leaves is partly chance, so their agreement doesn't make a jump between members a trend. No such energy has been checked against a measurement."], "members": [{"member": "bare MgO(100)", "note": "Its own record lists a doubt.", "r²SCAN": 9.18, "r²SCAN+rVV10": 9.02, "PBEsol": 8.69, "RPBE": 9.63}, {"member": "bare amorphous Al₂O₃", "note": "Its own record lists a doubt.", "r²SCAN": 9.14, "r²SCAN+rVV10": 9.02, "PBEsol": 8.58, "RPBE": 9.46}, {"member": "bare amorphous InGaZnO₄", "note": "Its own record lists a doubt.", "r²SCAN": 11.77, "r²SCAN+rVV10": 11.62, "PBEsol": 10.84, "RPBE": 12.09}, {"member": "bare monoclinic HfO₂(-111)", "r²SCAN": 10.02, "r²SCAN+rVV10": 9.88, "PBEsol": 9.41, "RPBE": 10.36}], "agreement": {"margin": 0.2, "all methods": {"on_each_member's_sign": {"agree": 4, "disagree": 0}, "on_each_pair's_order": {"agree": 5, "disagree": 0, "too_close_to_tell": 1}}, "r²SCAN+rVV10 against r²SCAN": {"on_each_member's_sign": {"agree": 4, "disagree": 0}, "on_each_pair's_order": {"agree": 5, "disagree": 0, "too_close_to_tell": 1}, "mean_difference": -0.143, "mean_absolute_difference_as_percent_of_the_mean_size": 1.4, "mean_absolute_difference_in_changes_between_members_as_percent_of_their_mean_size": 1.5}, "PBEsol against r²SCAN": {"on_each_member's_sign": {"agree": 4, "disagree": 0}, "on_each_pair's_order": {"agree": 5, "disagree": 0, "too_close_to_tell": 1}, "mean_difference": -0.647, "mean_absolute_difference_as_percent_of_the_mean_size": 6.5, "mean_absolute_difference_in_changes_between_members_as_percent_of_their_mean_size": 15.7}, "RPBE against r²SCAN": {"on_each_member's_sign": {"agree": 4, "disagree": 0}, "on_each_pair's_order": {"agree": 5, "disagree": 0, "too_close_to_tell": 1}, "mean_difference": 0.358, "mean_absolute_difference_as_percent_of_the_mean_size": 3.6, "mean_absolute_difference_in_changes_between_members_as_percent_of_their_mean_size": 4.7}}}, {"quantity": "the lasting energy of the relaxed slab and of all that left it, in eV", "methods_and_checks": ["Single points in VASP on structures from one r²SCAN trajectory for each member, counted from the slab at rest and the projectile far away. All the methods share those structures, and what an impact leaves is partly chance, so their agreement doesn't make a jump between members a trend. No such energy has been checked against a measurement. The periodic cells are small, which can change what leaves and the damage. Such cells were tested against much larger ones with Ar, on a learned potential. Where either cell lost an atom off its top, both lost as many in about 70%. The counts of broken bonds differed by 28% of their mean. Bonds are judged by distance."], "members": [{"member": "bare MgO(100)", "note": "No bond is left broken or new. Its own record lists a doubt."}, {"member": "bare amorphous Al₂O₃", "note": "Its own record lists a doubt.", "r²SCAN": 0.69, "r²SCAN+rVV10": 0.62, "PBEsol": 0.34, "RPBE": 0.8}, {"member": "bare amorphous InGaZnO₄", "note": "Its own record lists a doubt.", "r²SCAN": 1.07, "r²SCAN+rVV10": 0.83, "PBEsol": 1.01, "RPBE": 1.87}, {"member": "bare monoclinic HfO₂(-111)", "r²SCAN": 1.97, "r²SCAN+rVV10": 1.79, "PBEsol": 1.74, "RPBE": 2.46}], "agreement": {"margin": 0.3, "all methods": {"on_each_member's_sign": {"agree": 3, "disagree": 0}, "on_each_pair's_order": {"agree": 2, "disagree": 0, "too_close_to_tell": 1}}, "r²SCAN+rVV10 against r²SCAN": {"on_each_member's_sign": {"agree": 3, "disagree": 0}, "on_each_pair's_order": {"agree": 2, "disagree": 0, "too_close_to_tell": 1}, "mean_difference": -0.163, "mean_absolute_difference_as_percent_of_the_mean_size": 13.1, "mean_absolute_difference_in_changes_between_members_as_percent_of_their_mean_size": 13.3}, "PBEsol against r²SCAN": {"on_each_member's_sign": {"agree": 3, "disagree": 0}, "on_each_pair's_order": {"agree": 3, "disagree": 0}, "mean_difference": -0.213, "mean_absolute_difference_as_percent_of_the_mean_size": 17.2, "mean_absolute_difference_in_changes_between_members_as_percent_of_their_mean_size": 22.7}, "RPBE against r²SCAN": {"on_each_member's_sign": {"agree": 3, "disagree": 0}, "on_each_pair's_order": {"agree": 3, "disagree": 0}, "mean_difference": 0.467, "mean_absolute_difference_as_percent_of_the_mean_size": 37.5, "mean_absolute_difference_in_changes_between_members_as_percent_of_their_mean_size": 53.9}}}]}